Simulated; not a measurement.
{"series": "Thermal ALD from Ru(PhEt)(chd) and NH3", "what_changes": "the film or its face", "about": "These values are gathered from the members' own records, and the series may have further members that aren't given here. A pair of members is compared in the methods that have both. The methods disagree on it if two put it in opposite orders, each by more than any stated margin, and it's otherwise too close to tell if one is within that margin. Signs are counted likewise. A percentage is null where the mean size is within the margin. Agreement between methods doesn't show that they're right.", "quantities": [{"quantity": "the lowest temperature at which the film grows, limited or not, in K", "methods_and_checks": ["Our own mean-field simulations of thermal ALD on one face of the film, every 25 °C from 50 to 650 °C, with rate constants from plane-wave DFT: rev-vdW-DF2's structures and vibrations, and each functional's single points. Doses are 10 Pa of the precursor for 2 s and 100 Pa of each co-reactant for 10 s. optB88-vdW is close kin to rev-vdW-DF2, and RPBE has no dispersion, which can give a molecule a false barrier to landing. The model has only the film's own surface and buries free carbon only where a quantity says so, so it can miss the decomposition that ends a real window. It assumes that by-products never return, so that an uphill cycle can run, that a dose of Si or B limits itself, and that just one layer of a compound film can react in a cycle, and mixes freely. It also assumes that H and a co-reactant's own species don't crowd the precursor's, though in DFT's layers they do. Many windows rest on that, so a note gives rev-vdW-DF2's value with shared crowding where it differs. Each cycle has its own list of steps, whose choice can change a carbon-bearing precursor's growth hundreds of times, and decide whether there is any. A full layer can jam, since a step's products need their whole size in it, which can give a false lack of growth. Growth can be very sensitive to those sizes: making one residue 7% smaller cut one cycle's a hundredfold, and giving fragments that differ only in H their own sizes, in place of one, moved some onsets by over 200 K, in several functionals alike. Growth counts as the film's where it's near its composition, the precursor doesn't go on depositing with its residues, and no one foreign solid stays favoured, with over one atom a nm² of its foreign elements on the face, through all the doses (in unlimited growth, the precursor's) of the last cycle, or of most of the last ones where they swing. One usually is after some dose, so a real film may be impure. Growth doesn't count as self-limited where a longer dose of the precursor, or of a co-reactant with Al or Zn, was found to raise the deposit steeply, to several layers. All four functionals put every checked deposition from a halide, a carbonyl or RuO4 too far uphill, by about half of its enthalpy's mean size, so a lack of growth, or etching, may be false even where they agree. This model missed our pass mark against published processes (70% of each outcome right, and temperatures within 50 K, better than guessing their median and 75% in order). So did an earlier version, whose cases guided its changes. It ran at its own doses, on flat faces, and is fitted to no case, but wasn't built blind to any. Growth counted, self-limited or not, at any temperature that the paper tried, unless one foreign solid stayed favoured. The figures are rev-vdW-DF2's. Its new cases are too few for a pass. Of 6 processes that grew the metal, it grew it in 3, but all of those are just old cases with one more dose. In 6 that grew an oxide or a nitride, it grew no metal, but nothing else either. For 7 precursors, its temperatures of decomposition were a mean 219 K from the published ones (42% of the absolute temperature; +162 K with its sign), or 120 K (23%; +40 K) if their carbon can become graphite, against 85 K for guessing their median. Many of the published ones are only upper bounds, and one is disputed. On the old cases, which are no test of the changes, it grew the metal in 19 of the 24 that did (RPBE in 4, and rev-vdW-DF2 in 2 if every adsorbate crowds every other), and wrongly in 3 of the 11 that didn't. It was off by 78 K (16%; +58 K) in 18 lowest reported temperatures of growth, against 47 K for guessing, and by 267 K (50%; +255 K) in 8 of decomposition, or 126 K (24%; +37 K) with graphite, against 86 K. Temperatures outside 50 to 650 °C count as those ends, and without graphite 9 of the 15 precursors didn't decompose below 650 °C. Most of the processes that grew the metal burn the ligands of Ru, Rh or Ir, and none confirms the model's growth from a chloride, or of a silicide or an aluminide. The model also missed our pass mark on published processes for Co, Cu, Ni, Pt, W and four nitrides, with no silicide or aluminide among them. They were listed beforehand, but the model was then changed after runs on closely related cycles, and a few weren't calculated. In rev-vdW-DF2 it grew the metal in 13 of 15 that did (7 if every adsorbate crowds every other, and 4 in RPBE), though two of those were only a Cu precursor's own decomposition. The count stayed at 13 until more of nitrogen's steps were added, which made it 14, but that came after these results had been seen, so the gain is no test. It grew the metal in just 2 of 12 more that had been set aside as poorer tests. It grew a conducting nitride in 2 of 10 that did, and only from 450 °C. Of 28 that gave an oxide, another nitride or nothing, it wrongly grew the conductor in 11 (4 with that crowding), and nothing in 14. With O₂ or O₃ as the only co-reactant, all 12 processes of Co, Cu, Ni and W really gave oxides, but it gave the metal in 7. It was off by a mean 122 K (23% of the absolute temperature; +89 K with its sign) in 11 lowest reported temperatures of growth, most of all on the nitrides, against 79 K for guessing their median. In 11 temperatures of decomposition, many only bounds and none on Cu or Ni, it was off by 264 K (51%; +264 K), or 135 K (26%; +84 K) with graphite, against 66 K. Those figures count as 650 °C the 2 that didn't grow below that, and the 7 that didn't decompose (1 with graphite)."], "members": [{"member": "Ru(0001)", "note": "None up to 923 K in RPBE. With shared crowding, 898 K. The cycles already deposit from 673 K in rev-vdW-DF2 (solid C), 723 K in r²SCAN+rVV10 (solid C) and 648 K in optB88-vdW (solid C), and only the favouring of that solid keeps this from counting. How much of it would form wasn't calculated. The precursor's carbon has no sink in the model's main runs, so any that stays shuts the face, and limits the growth by assumption. A lack of deposition by the precursor alone, or a window's upper end, is therefore no sign that it's stable. In the other limit, if its carbon can also become graphite with no barrier, which may be too easy, the precursor alone first goes on depositing at 225 °C in rev-vdW-DF2. Only bare C atoms and chains become graphite, so any other fragments can jam the face, and delay that by over 100 K.", "rev-vdW-DF2": 698.0, "r²SCAN+rVV10": 748.0, "optB88-vdW": 698.0}, {"member": "Ru(10-11)", "note": "None up to 923 K in RPBE. The cycles already deposit from 648 K in rev-vdW-DF2 (solid C), 698 K in r²SCAN+rVV10 (solid C) and 623 K in optB88-vdW (solid C), and only the favouring of that solid keeps this from counting. How much of it would form wasn't calculated. The precursor's carbon has no sink in the model's main runs, so any that stays shuts the face, and limits the growth by assumption. A lack of deposition by the precursor alone, or a window's upper end, is therefore no sign that it's stable. In the other limit, if its carbon can also become graphite with no barrier, which may be too easy, the precursor alone first goes on depositing at 350 °C in rev-vdW-DF2. Only bare C atoms and chains become graphite, so any other fragments can jam the face, and delay that by over 100 K.", "rev-vdW-DF2": 698.0, "r²SCAN+rVV10": 723.0, "optB88-vdW": 723.0}, {"member": "Ru(10-15)", "note": "None up to 923 K in optB88-vdW. With shared crowding, none. How much of it would form wasn't calculated. In the model all sites are alike, and each fragment and top has the best place that was found, so on this face every site can act as the step's edge, and the terraces have no paths of their own. As the precursor lands, a ligand already lets go of much of its hold on the metal, so its binding includes that, and its first barriers aren't those of the whole molecule. Whether a search finds such a form is partly chance, and can make similar precursors' binding differ by over 2 eV. The precursor's carbon has no sink in the model's main runs, so any that stays shuts the face, and limits the growth by assumption. A lack of deposition by the precursor alone, or a window's upper end, is therefore no sign that it's stable. In the other limit, if its carbon can also become graphite with no barrier, which may be too easy, the precursor alone first goes on depositing at 275 °C in rev-vdW-DF2. Only bare C atoms and chains become graphite, so any other fragments can jam the face, and delay that by over 100 K. Growth counts as self-limited at 175 to 225, 275 and 375 to 650 °C in rev-vdW-DF2; 175 to 250 and 400 to 650 °C in r²SCAN+rVV10; 300 to 325 °C in optB88-vdW, though it's unlimited at a lower temperature. Only thresholds tell the two apart, so it may still rise in step with the dose. At 500 °C in r²SCAN+rVV10 the cycles don't settle, but swing, and their mean is given. Such swings need the model's uniform layer, and may not be real.", "rev-vdW-DF2": 773.0, "r²SCAN+rVV10": 773.0, "RPBE": 423.0}], "agreement": {"margin": 25.0, "all methods but RPBE": {"on_each_member's_sign": {"agree": 3, "disagree": 0}, "on_each_pair's_order": {"agree": 1, "disagree": 0, "too_close_to_tell": 2}}, "all methods": {"on_each_member's_sign": {"agree": 3, "disagree": 0}, "on_each_pair's_order": {"agree": 1, "disagree": 0, "too_close_to_tell": 2}}, "r²SCAN+rVV10 against rev-vdW-DF2": {"on_each_member's_sign": {"agree": 3, "disagree": 0}, "on_each_pair's_order": {"agree": 1, "disagree": 0, "too_close_to_tell": 2}, "mean_difference": 25.0, "mean_absolute_difference_as_percent_of_the_mean_size": 3.5, "mean_absolute_difference_in_changes_between_members_as_percent_of_their_mean_size": 66.7}, "optB88-vdW against rev-vdW-DF2": {"on_each_member's_sign": {"agree": 2, "disagree": 0}, "on_each_pair's_order": {"agree": 0, "disagree": 0, "too_close_to_tell": 1}, "mean_difference": 12.5, "mean_absolute_difference_as_percent_of_the_mean_size": 1.8, "mean_absolute_difference_in_changes_between_members_as_percent_of_their_mean_size": null}}}, {"quantity": "the lowest temperature at which the precursor by itself goes on depositing its metal, or a carbide, nitride, oxide or phosphide of it, in K", "methods_and_checks": ["Our own mean-field simulations of thermal ALD on one face of the film, every 25 °C from 50 to 650 °C, with rate constants from plane-wave DFT: rev-vdW-DF2's structures and vibrations, and each functional's single points. Doses are 10 Pa of the precursor for 2 s and 100 Pa of each co-reactant for 10 s. optB88-vdW is close kin to rev-vdW-DF2, and RPBE has no dispersion, which can give a molecule a false barrier to landing. The model has only the film's own surface and buries free carbon only where a quantity says so, so it can miss the decomposition that ends a real window. It assumes that by-products never return, so that an uphill cycle can run, that a dose of Si or B limits itself, and that just one layer of a compound film can react in a cycle, and mixes freely. It also assumes that H and a co-reactant's own species don't crowd the precursor's, though in DFT's layers they do. Many windows rest on that, so a note gives rev-vdW-DF2's value with shared crowding where it differs. Each cycle has its own list of steps, whose choice can change a carbon-bearing precursor's growth hundreds of times, and decide whether there is any. A full layer can jam, since a step's products need their whole size in it, which can give a false lack of growth. Growth can be very sensitive to those sizes: making one residue 7% smaller cut one cycle's a hundredfold, and giving fragments that differ only in H their own sizes, in place of one, moved some onsets by over 200 K, in several functionals alike. Growth counts as the film's where it's near its composition, the precursor doesn't go on depositing with its residues, and no one foreign solid stays favoured, with over one atom a nm² of its foreign elements on the face, through all the doses (in unlimited growth, the precursor's) of the last cycle, or of most of the last ones where they swing. One usually is after some dose, so a real film may be impure. Growth doesn't count as self-limited where a longer dose of the precursor, or of a co-reactant with Al or Zn, was found to raise the deposit steeply, to several layers. All four functionals put every checked deposition from a halide, a carbonyl or RuO4 too far uphill, by about half of its enthalpy's mean size, so a lack of growth, or etching, may be false even where they agree. This model missed our pass mark against published processes (70% of each outcome right, and temperatures within 50 K, better than guessing their median and 75% in order). So did an earlier version, whose cases guided its changes. It ran at its own doses, on flat faces, and is fitted to no case, but wasn't built blind to any. Growth counted, self-limited or not, at any temperature that the paper tried, unless one foreign solid stayed favoured. The figures are rev-vdW-DF2's. Its new cases are too few for a pass. Of 6 processes that grew the metal, it grew it in 3, but all of those are just old cases with one more dose. In 6 that grew an oxide or a nitride, it grew no metal, but nothing else either. For 7 precursors, its temperatures of decomposition were a mean 219 K from the published ones (42% of the absolute temperature; +162 K with its sign), or 120 K (23%; +40 K) if their carbon can become graphite, against 85 K for guessing their median. Many of the published ones are only upper bounds, and one is disputed. On the old cases, which are no test of the changes, it grew the metal in 19 of the 24 that did (RPBE in 4, and rev-vdW-DF2 in 2 if every adsorbate crowds every other), and wrongly in 3 of the 11 that didn't. It was off by 78 K (16%; +58 K) in 18 lowest reported temperatures of growth, against 47 K for guessing, and by 267 K (50%; +255 K) in 8 of decomposition, or 126 K (24%; +37 K) with graphite, against 86 K. Temperatures outside 50 to 650 °C count as those ends, and without graphite 9 of the 15 precursors didn't decompose below 650 °C. Most of the processes that grew the metal burn the ligands of Ru, Rh or Ir, and none confirms the model's growth from a chloride, or of a silicide or an aluminide. The model also missed our pass mark on published processes for Co, Cu, Ni, Pt, W and four nitrides, with no silicide or aluminide among them. They were listed beforehand, but the model was then changed after runs on closely related cycles, and a few weren't calculated. In rev-vdW-DF2 it grew the metal in 13 of 15 that did (7 if every adsorbate crowds every other, and 4 in RPBE), though two of those were only a Cu precursor's own decomposition. The count stayed at 13 until more of nitrogen's steps were added, which made it 14, but that came after these results had been seen, so the gain is no test. It grew the metal in just 2 of 12 more that had been set aside as poorer tests. It grew a conducting nitride in 2 of 10 that did, and only from 450 °C. Of 28 that gave an oxide, another nitride or nothing, it wrongly grew the conductor in 11 (4 with that crowding), and nothing in 14. With O₂ or O₃ as the only co-reactant, all 12 processes of Co, Cu, Ni and W really gave oxides, but it gave the metal in 7. It was off by a mean 122 K (23% of the absolute temperature; +89 K with its sign) in 11 lowest reported temperatures of growth, most of all on the nitrides, against 79 K for guessing their median. In 11 temperatures of decomposition, many only bounds and none on Cu or Ni, it was off by 264 K (51%; +264 K), or 135 K (26%; +84 K) with graphite, against 66 K. Those figures count as 650 °C the 2 that didn't grow below that, and the 7 that didn't decompose (1 with graphite)."], "members": [{"member": "Ru(0001)", "note": "No temperature can be given in rev-vdW-DF2, r²SCAN+rVV10 and RPBE. The precursor's carbon has no sink in the model's main runs, so any that stays shuts the face, and limits the growth by assumption. A lack of deposition by the precursor alone, or a window's upper end, is therefore no sign that it's stable. In the other limit, if its carbon can also become graphite with no barrier, which may be too easy, the precursor alone first goes on depositing at 225 °C in rev-vdW-DF2. Only bare C atoms and chains become graphite, so any other fragments can jam the face, and delay that by over 100 K.", "optB88-vdW": 773.0}, {"member": "Ru(10-11)", "note": "No temperature can be given in rev-vdW-DF2, r²SCAN+rVV10, optB88-vdW and RPBE. The precursor's carbon has no sink in the model's main runs, so any that stays shuts the face, and limits the growth by assumption. A lack of deposition by the precursor alone, or a window's upper end, is therefore no sign that it's stable. In the other limit, if its carbon can also become graphite with no barrier, which may be too easy, the precursor alone first goes on depositing at 350 °C in rev-vdW-DF2. Only bare C atoms and chains become graphite, so any other fragments can jam the face, and delay that by over 100 K."}, {"member": "Ru(10-15)", "note": "No temperature can be given in rev-vdW-DF2. In the model all sites are alike, and each fragment and top has the best place that was found, so on this face every site can act as the step's edge, and the terraces have no paths of their own. As the precursor lands, a ligand already lets go of much of its hold on the metal, so its binding includes that, and its first barriers aren't those of the whole molecule. Whether a search finds such a form is partly chance, and can make similar precursors' binding differ by over 2 eV. The precursor's carbon has no sink in the model's main runs, so any that stays shuts the face, and limits the growth by assumption. A lack of deposition by the precursor alone, or a window's upper end, is therefore no sign that it's stable. In the other limit, if its carbon can also become graphite with no barrier, which may be too easy, the precursor alone first goes on depositing at 275 °C in rev-vdW-DF2. Only bare C atoms and chains become graphite, so any other fragments can jam the face, and delay that by over 100 K.", "optB88-vdW": 423.0, "RPBE": 473.0}]}, {"quantity": "the lowest temperature at which one dose of the precursor by itself leaves a C atom a nm² in broken ligands, in K", "methods_and_checks": ["Our own mean-field simulations of thermal ALD on one face of the film, every 25 °C from 50 to 650 °C, with rate constants from plane-wave DFT: rev-vdW-DF2's structures and vibrations, and each functional's single points. Doses are 10 Pa of the precursor for 2 s and 100 Pa of each co-reactant for 10 s. optB88-vdW is close kin to rev-vdW-DF2, and RPBE has no dispersion, which can give a molecule a false barrier to landing. The model has only the film's own surface and buries free carbon only where a quantity says so, so it can miss the decomposition that ends a real window. It assumes that by-products never return, so that an uphill cycle can run, that a dose of Si or B limits itself, and that just one layer of a compound film can react in a cycle, and mixes freely. It also assumes that H and a co-reactant's own species don't crowd the precursor's, though in DFT's layers they do. Many windows rest on that, so a note gives rev-vdW-DF2's value with shared crowding where it differs. Each cycle has its own list of steps, whose choice can change a carbon-bearing precursor's growth hundreds of times, and decide whether there is any. A full layer can jam, since a step's products need their whole size in it, which can give a false lack of growth. Growth can be very sensitive to those sizes: making one residue 7% smaller cut one cycle's a hundredfold, and giving fragments that differ only in H their own sizes, in place of one, moved some onsets by over 200 K, in several functionals alike. Growth counts as the film's where it's near its composition, the precursor doesn't go on depositing with its residues, and no one foreign solid stays favoured, with over one atom a nm² of its foreign elements on the face, through all the doses (in unlimited growth, the precursor's) of the last cycle, or of most of the last ones where they swing. One usually is after some dose, so a real film may be impure. Growth doesn't count as self-limited where a longer dose of the precursor, or of a co-reactant with Al or Zn, was found to raise the deposit steeply, to several layers. All four functionals put every checked deposition from a halide, a carbonyl or RuO4 too far uphill, by about half of its enthalpy's mean size, so a lack of growth, or etching, may be false even where they agree. This model missed our pass mark against published processes (70% of each outcome right, and temperatures within 50 K, better than guessing their median and 75% in order). So did an earlier version, whose cases guided its changes. It ran at its own doses, on flat faces, and is fitted to no case, but wasn't built blind to any. Growth counted, self-limited or not, at any temperature that the paper tried, unless one foreign solid stayed favoured. The figures are rev-vdW-DF2's. Its new cases are too few for a pass. Of 6 processes that grew the metal, it grew it in 3, but all of those are just old cases with one more dose. In 6 that grew an oxide or a nitride, it grew no metal, but nothing else either. For 7 precursors, its temperatures of decomposition were a mean 219 K from the published ones (42% of the absolute temperature; +162 K with its sign), or 120 K (23%; +40 K) if their carbon can become graphite, against 85 K for guessing their median. Many of the published ones are only upper bounds, and one is disputed. On the old cases, which are no test of the changes, it grew the metal in 19 of the 24 that did (RPBE in 4, and rev-vdW-DF2 in 2 if every adsorbate crowds every other), and wrongly in 3 of the 11 that didn't. It was off by 78 K (16%; +58 K) in 18 lowest reported temperatures of growth, against 47 K for guessing, and by 267 K (50%; +255 K) in 8 of decomposition, or 126 K (24%; +37 K) with graphite, against 86 K. Temperatures outside 50 to 650 °C count as those ends, and without graphite 9 of the 15 precursors didn't decompose below 650 °C. Most of the processes that grew the metal burn the ligands of Ru, Rh or Ir, and none confirms the model's growth from a chloride, or of a silicide or an aluminide. The model also missed our pass mark on published processes for Co, Cu, Ni, Pt, W and four nitrides, with no silicide or aluminide among them. They were listed beforehand, but the model was then changed after runs on closely related cycles, and a few weren't calculated. In rev-vdW-DF2 it grew the metal in 13 of 15 that did (7 if every adsorbate crowds every other, and 4 in RPBE), though two of those were only a Cu precursor's own decomposition. The count stayed at 13 until more of nitrogen's steps were added, which made it 14, but that came after these results had been seen, so the gain is no test. It grew the metal in just 2 of 12 more that had been set aside as poorer tests. It grew a conducting nitride in 2 of 10 that did, and only from 450 °C. Of 28 that gave an oxide, another nitride or nothing, it wrongly grew the conductor in 11 (4 with that crowding), and nothing in 14. With O₂ or O₃ as the only co-reactant, all 12 processes of Co, Cu, Ni and W really gave oxides, but it gave the metal in 7. It was off by a mean 122 K (23% of the absolute temperature; +89 K with its sign) in 11 lowest reported temperatures of growth, most of all on the nitrides, against 79 K for guessing their median. In 11 temperatures of decomposition, many only bounds and none on Cu or Ni, it was off by 264 K (51%; +264 K), or 135 K (26%; +84 K) with graphite, against 66 K. Those figures count as 650 °C the 2 that didn't grow below that, and the 7 that didn't decompose (1 with graphite)."], "members": [{"member": "Ru(0001)", "note": "None up to 923 K in RPBE. Perhaps lower in rev-vdW-DF2, r²SCAN+rVV10 and optB88-vdW. The precursor's carbon has no sink in the model's main runs, so any that stays shuts the face, and limits the growth by assumption. A lack of deposition by the precursor alone, or a window's upper end, is therefore no sign that it's stable. In the other limit, if its carbon can also become graphite with no barrier, which may be too easy, the precursor alone first goes on depositing at 225 °C in rev-vdW-DF2. Only bare C atoms and chains become graphite, so any other fragments can jam the face, and delay that by over 100 K.", "rev-vdW-DF2": 323.0, "r²SCAN+rVV10": 323.0, "optB88-vdW": 323.0}, {"member": "Ru(10-11)", "note": "None up to 923 K in RPBE. Perhaps lower in rev-vdW-DF2, r²SCAN+rVV10 and optB88-vdW. The precursor's carbon has no sink in the model's main runs, so any that stays shuts the face, and limits the growth by assumption. A lack of deposition by the precursor alone, or a window's upper end, is therefore no sign that it's stable. In the other limit, if its carbon can also become graphite with no barrier, which may be too easy, the precursor alone first goes on depositing at 350 °C in rev-vdW-DF2. Only bare C atoms and chains become graphite, so any other fragments can jam the face, and delay that by over 100 K.", "rev-vdW-DF2": 323.0, "r²SCAN+rVV10": 323.0, "optB88-vdW": 323.0}, {"member": "Ru(10-15)", "note": "Perhaps lower in rev-vdW-DF2, r²SCAN+rVV10, optB88-vdW and RPBE. In the model all sites are alike, and each fragment and top has the best place that was found, so on this face every site can act as the step's edge, and the terraces have no paths of their own. As the precursor lands, a ligand already lets go of much of its hold on the metal, so its binding includes that, and its first barriers aren't those of the whole molecule. Whether a search finds such a form is partly chance, and can make similar precursors' binding differ by over 2 eV. The precursor's carbon has no sink in the model's main runs, so any that stays shuts the face, and limits the growth by assumption. A lack of deposition by the precursor alone, or a window's upper end, is therefore no sign that it's stable. In the other limit, if its carbon can also become graphite with no barrier, which may be too easy, the precursor alone first goes on depositing at 275 °C in rev-vdW-DF2. Only bare C atoms and chains become graphite, so any other fragments can jam the face, and delay that by over 100 K.", "rev-vdW-DF2": 323.0, "r²SCAN+rVV10": 323.0, "optB88-vdW": 323.0, "RPBE": 323.0}], "agreement": {"margin": 25.0, "all methods but RPBE": {"on_each_member's_sign": {"agree": 3, "disagree": 0}, "on_each_pair's_order": {"agree": 0, "disagree": 0, "too_close_to_tell": 3}}, "all methods": {"on_each_member's_sign": {"agree": 3, "disagree": 0}, "on_each_pair's_order": {"agree": 0, "disagree": 0, "too_close_to_tell": 3}}, "r²SCAN+rVV10 against rev-vdW-DF2": {"on_each_member's_sign": {"agree": 3, "disagree": 0}, "on_each_pair's_order": {"agree": 0, "disagree": 0, "too_close_to_tell": 3}, "mean_difference": 0.0, "mean_absolute_difference_as_percent_of_the_mean_size": 0.0, "mean_absolute_difference_in_changes_between_members_as_percent_of_their_mean_size": null}, "optB88-vdW against rev-vdW-DF2": {"on_each_member's_sign": {"agree": 3, "disagree": 0}, "on_each_pair's_order": {"agree": 0, "disagree": 0, "too_close_to_tell": 3}, "mean_difference": 0.0, "mean_absolute_difference_as_percent_of_the_mean_size": 0.0, "mean_absolute_difference_in_changes_between_members_as_percent_of_their_mean_size": null}}}, {"quantity": "the lowest temperature at which the precursor by itself goes on depositing if its carbon can also become graphite with no barrier, in K", "methods_and_checks": ["Our own mean-field simulations of thermal ALD on one face of the film, every 25 °C from 50 to 650 °C, with rate constants from plane-wave DFT: rev-vdW-DF2's structures and vibrations, and each functional's single points. Doses are 10 Pa of the precursor for 2 s and 100 Pa of each co-reactant for 10 s. optB88-vdW is close kin to rev-vdW-DF2, and RPBE has no dispersion, which can give a molecule a false barrier to landing. The model has only the film's own surface and buries free carbon only where a quantity says so, so it can miss the decomposition that ends a real window. It assumes that by-products never return, so that an uphill cycle can run, that a dose of Si or B limits itself, and that just one layer of a compound film can react in a cycle, and mixes freely. It also assumes that H and a co-reactant's own species don't crowd the precursor's, though in DFT's layers they do. Many windows rest on that, so a note gives rev-vdW-DF2's value with shared crowding where it differs. Each cycle has its own list of steps, whose choice can change a carbon-bearing precursor's growth hundreds of times, and decide whether there is any. A full layer can jam, since a step's products need their whole size in it, which can give a false lack of growth. Growth can be very sensitive to those sizes: making one residue 7% smaller cut one cycle's a hundredfold, and giving fragments that differ only in H their own sizes, in place of one, moved some onsets by over 200 K, in several functionals alike. Growth counts as the film's where it's near its composition, the precursor doesn't go on depositing with its residues, and no one foreign solid stays favoured, with over one atom a nm² of its foreign elements on the face, through all the doses (in unlimited growth, the precursor's) of the last cycle, or of most of the last ones where they swing. One usually is after some dose, so a real film may be impure. Growth doesn't count as self-limited where a longer dose of the precursor, or of a co-reactant with Al or Zn, was found to raise the deposit steeply, to several layers. All four functionals put every checked deposition from a halide, a carbonyl or RuO4 too far uphill, by about half of its enthalpy's mean size, so a lack of growth, or etching, may be false even where they agree. This model missed our pass mark against published processes (70% of each outcome right, and temperatures within 50 K, better than guessing their median and 75% in order). So did an earlier version, whose cases guided its changes. It ran at its own doses, on flat faces, and is fitted to no case, but wasn't built blind to any. Growth counted, self-limited or not, at any temperature that the paper tried, unless one foreign solid stayed favoured. The figures are rev-vdW-DF2's. Its new cases are too few for a pass. Of 6 processes that grew the metal, it grew it in 3, but all of those are just old cases with one more dose. In 6 that grew an oxide or a nitride, it grew no metal, but nothing else either. For 7 precursors, its temperatures of decomposition were a mean 219 K from the published ones (42% of the absolute temperature; +162 K with its sign), or 120 K (23%; +40 K) if their carbon can become graphite, against 85 K for guessing their median. Many of the published ones are only upper bounds, and one is disputed. On the old cases, which are no test of the changes, it grew the metal in 19 of the 24 that did (RPBE in 4, and rev-vdW-DF2 in 2 if every adsorbate crowds every other), and wrongly in 3 of the 11 that didn't. It was off by 78 K (16%; +58 K) in 18 lowest reported temperatures of growth, against 47 K for guessing, and by 267 K (50%; +255 K) in 8 of decomposition, or 126 K (24%; +37 K) with graphite, against 86 K. Temperatures outside 50 to 650 °C count as those ends, and without graphite 9 of the 15 precursors didn't decompose below 650 °C. Most of the processes that grew the metal burn the ligands of Ru, Rh or Ir, and none confirms the model's growth from a chloride, or of a silicide or an aluminide. The model also missed our pass mark on published processes for Co, Cu, Ni, Pt, W and four nitrides, with no silicide or aluminide among them. They were listed beforehand, but the model was then changed after runs on closely related cycles, and a few weren't calculated. In rev-vdW-DF2 it grew the metal in 13 of 15 that did (7 if every adsorbate crowds every other, and 4 in RPBE), though two of those were only a Cu precursor's own decomposition. The count stayed at 13 until more of nitrogen's steps were added, which made it 14, but that came after these results had been seen, so the gain is no test. It grew the metal in just 2 of 12 more that had been set aside as poorer tests. It grew a conducting nitride in 2 of 10 that did, and only from 450 °C. Of 28 that gave an oxide, another nitride or nothing, it wrongly grew the conductor in 11 (4 with that crowding), and nothing in 14. With O₂ or O₃ as the only co-reactant, all 12 processes of Co, Cu, Ni and W really gave oxides, but it gave the metal in 7. It was off by a mean 122 K (23% of the absolute temperature; +89 K with its sign) in 11 lowest reported temperatures of growth, most of all on the nitrides, against 79 K for guessing their median. In 11 temperatures of decomposition, many only bounds and none on Cu or Ni, it was off by 264 K (51%; +264 K), or 135 K (26%; +84 K) with graphite, against 66 K. Those figures count as 650 °C the 2 that didn't grow below that, and the 7 that didn't decompose (1 with graphite)."], "members": [{"member": "Ru(0001)", "note": "No temperature can be given in RPBE. With shared crowding, 523 K. The precursor's carbon has no sink in the model's main runs, so any that stays shuts the face, and limits the growth by assumption. A lack of deposition by the precursor alone, or a window's upper end, is therefore no sign that it's stable. In the other limit, if its carbon can also become graphite with no barrier, which may be too easy, the precursor alone first goes on depositing at 225 °C in rev-vdW-DF2. Only bare C atoms and chains become graphite, so any other fragments can jam the face, and delay that by over 100 K.", "rev-vdW-DF2": 498.0, "r²SCAN+rVV10": 548.0, "optB88-vdW": 498.0}, {"member": "Ru(10-11)", "note": "No temperature can be given in RPBE. The precursor's carbon has no sink in the model's main runs, so any that stays shuts the face, and limits the growth by assumption. A lack of deposition by the precursor alone, or a window's upper end, is therefore no sign that it's stable. In the other limit, if its carbon can also become graphite with no barrier, which may be too easy, the precursor alone first goes on depositing at 350 °C in rev-vdW-DF2. Only bare C atoms and chains become graphite, so any other fragments can jam the face, and delay that by over 100 K.", "rev-vdW-DF2": 623.0, "r²SCAN+rVV10": 673.0}, {"member": "Ru(10-15)", "note": "In the model all sites are alike, and each fragment and top has the best place that was found, so on this face every site can act as the step's edge, and the terraces have no paths of their own. As the precursor lands, a ligand already lets go of much of its hold on the metal, so its binding includes that, and its first barriers aren't those of the whole molecule. Whether a search finds such a form is partly chance, and can make similar precursors' binding differ by over 2 eV. The precursor's carbon has no sink in the model's main runs, so any that stays shuts the face, and limits the growth by assumption. A lack of deposition by the precursor alone, or a window's upper end, is therefore no sign that it's stable. In the other limit, if its carbon can also become graphite with no barrier, which may be too easy, the precursor alone first goes on depositing at 275 °C in rev-vdW-DF2. Only bare C atoms and chains become graphite, so any other fragments can jam the face, and delay that by over 100 K.", "rev-vdW-DF2": 548.0, "optB88-vdW": 423.0, "RPBE": 473.0}]}, {"quantity": "the width of the film's window of self-limited growth up to 400 °C, in K (25 for each temperature in it)", "methods_and_checks": ["Our own mean-field simulations of thermal ALD on one face of the film, every 25 °C from 50 to 650 °C, with rate constants from plane-wave DFT: rev-vdW-DF2's structures and vibrations, and each functional's single points. Doses are 10 Pa of the precursor for 2 s and 100 Pa of each co-reactant for 10 s. optB88-vdW is close kin to rev-vdW-DF2, and RPBE has no dispersion, which can give a molecule a false barrier to landing. The model has only the film's own surface and buries free carbon only where a quantity says so, so it can miss the decomposition that ends a real window. It assumes that by-products never return, so that an uphill cycle can run, that a dose of Si or B limits itself, and that just one layer of a compound film can react in a cycle, and mixes freely. It also assumes that H and a co-reactant's own species don't crowd the precursor's, though in DFT's layers they do. Many windows rest on that, so a note gives rev-vdW-DF2's value with shared crowding where it differs. Each cycle has its own list of steps, whose choice can change a carbon-bearing precursor's growth hundreds of times, and decide whether there is any. A full layer can jam, since a step's products need their whole size in it, which can give a false lack of growth. Growth can be very sensitive to those sizes: making one residue 7% smaller cut one cycle's a hundredfold, and giving fragments that differ only in H their own sizes, in place of one, moved some onsets by over 200 K, in several functionals alike. Growth counts as the film's where it's near its composition, the precursor doesn't go on depositing with its residues, and no one foreign solid stays favoured, with over one atom a nm² of its foreign elements on the face, through all the doses (in unlimited growth, the precursor's) of the last cycle, or of most of the last ones where they swing. One usually is after some dose, so a real film may be impure. Growth doesn't count as self-limited where a longer dose of the precursor, or of a co-reactant with Al or Zn, was found to raise the deposit steeply, to several layers. All four functionals put every checked deposition from a halide, a carbonyl or RuO4 too far uphill, by about half of its enthalpy's mean size, so a lack of growth, or etching, may be false even where they agree. This model missed our pass mark against published processes (70% of each outcome right, and temperatures within 50 K, better than guessing their median and 75% in order). So did an earlier version, whose cases guided its changes. It ran at its own doses, on flat faces, and is fitted to no case, but wasn't built blind to any. Growth counted, self-limited or not, at any temperature that the paper tried, unless one foreign solid stayed favoured. The figures are rev-vdW-DF2's. Its new cases are too few for a pass. Of 6 processes that grew the metal, it grew it in 3, but all of those are just old cases with one more dose. In 6 that grew an oxide or a nitride, it grew no metal, but nothing else either. For 7 precursors, its temperatures of decomposition were a mean 219 K from the published ones (42% of the absolute temperature; +162 K with its sign), or 120 K (23%; +40 K) if their carbon can become graphite, against 85 K for guessing their median. Many of the published ones are only upper bounds, and one is disputed. On the old cases, which are no test of the changes, it grew the metal in 19 of the 24 that did (RPBE in 4, and rev-vdW-DF2 in 2 if every adsorbate crowds every other), and wrongly in 3 of the 11 that didn't. It was off by 78 K (16%; +58 K) in 18 lowest reported temperatures of growth, against 47 K for guessing, and by 267 K (50%; +255 K) in 8 of decomposition, or 126 K (24%; +37 K) with graphite, against 86 K. Temperatures outside 50 to 650 °C count as those ends, and without graphite 9 of the 15 precursors didn't decompose below 650 °C. Most of the processes that grew the metal burn the ligands of Ru, Rh or Ir, and none confirms the model's growth from a chloride, or of a silicide or an aluminide. The model also missed our pass mark on published processes for Co, Cu, Ni, Pt, W and four nitrides, with no silicide or aluminide among them. They were listed beforehand, but the model was then changed after runs on closely related cycles, and a few weren't calculated. In rev-vdW-DF2 it grew the metal in 13 of 15 that did (7 if every adsorbate crowds every other, and 4 in RPBE), though two of those were only a Cu precursor's own decomposition. The count stayed at 13 until more of nitrogen's steps were added, which made it 14, but that came after these results had been seen, so the gain is no test. It grew the metal in just 2 of 12 more that had been set aside as poorer tests. It grew a conducting nitride in 2 of 10 that did, and only from 450 °C. Of 28 that gave an oxide, another nitride or nothing, it wrongly grew the conductor in 11 (4 with that crowding), and nothing in 14. With O₂ or O₃ as the only co-reactant, all 12 processes of Co, Cu, Ni and W really gave oxides, but it gave the metal in 7. It was off by a mean 122 K (23% of the absolute temperature; +89 K with its sign) in 11 lowest reported temperatures of growth, most of all on the nitrides, against 79 K for guessing their median. In 11 temperatures of decomposition, many only bounds and none on Cu or Ni, it was off by 264 K (51%; +264 K), or 135 K (26%; +84 K) with graphite, against 66 K. Those figures count as 650 °C the 2 that didn't grow below that, and the 7 that didn't decompose (1 with graphite)."], "members": [{"member": "Ru(0001)", "note": "The precursor's carbon has no sink in the model's main runs, so any that stays shuts the face, and limits the growth by assumption. A lack of deposition by the precursor alone, or a window's upper end, is therefore no sign that it's stable. In the other limit, if its carbon can also become graphite with no barrier, which may be too easy, the precursor alone first goes on depositing at 225 °C in rev-vdW-DF2. Only bare C atoms and chains become graphite, so any other fragments can jam the face, and delay that by over 100 K.", "rev-vdW-DF2": 0.0, "r²SCAN+rVV10": 0.0, "optB88-vdW": 0.0, "RPBE": 0.0}, {"member": "Ru(10-11)", "note": "The precursor's carbon has no sink in the model's main runs, so any that stays shuts the face, and limits the growth by assumption. A lack of deposition by the precursor alone, or a window's upper end, is therefore no sign that it's stable. In the other limit, if its carbon can also become graphite with no barrier, which may be too easy, the precursor alone first goes on depositing at 350 °C in rev-vdW-DF2. Only bare C atoms and chains become graphite, so any other fragments can jam the face, and delay that by over 100 K.", "rev-vdW-DF2": 0.0, "r²SCAN+rVV10": 0.0, "optB88-vdW": 0.0, "RPBE": 0.0}, {"member": "Ru(10-15)", "note": "In the model all sites are alike, and each fragment and top has the best place that was found, so on this face every site can act as the step's edge, and the terraces have no paths of their own. As the precursor lands, a ligand already lets go of much of its hold on the metal, so its binding includes that, and its first barriers aren't those of the whole molecule. Whether a search finds such a form is partly chance, and can make similar precursors' binding differ by over 2 eV. The precursor's carbon has no sink in the model's main runs, so any that stays shuts the face, and limits the growth by assumption. A lack of deposition by the precursor alone, or a window's upper end, is therefore no sign that it's stable. In the other limit, if its carbon can also become graphite with no barrier, which may be too easy, the precursor alone first goes on depositing at 275 °C in rev-vdW-DF2. Only bare C atoms and chains become graphite, so any other fragments can jam the face, and delay that by over 100 K. Growth counts as self-limited at 175 to 225, 275 and 375 to 650 °C in rev-vdW-DF2; 175 to 250 and 400 to 650 °C in r²SCAN+rVV10; 300 to 325 °C in optB88-vdW, though it's unlimited at a lower temperature. Only thresholds tell the two apart, so it may still rise in step with the dose. At 500 °C in r²SCAN+rVV10 the cycles don't settle, but swing, and their mean is given. Such swings need the model's uniform layer, and may not be real.", "rev-vdW-DF2": 0.0, "r²SCAN+rVV10": 0.0, "optB88-vdW": 0.0, "RPBE": 50.0}], "agreement": {"margin": 25.0, "all methods but RPBE": {"on_each_member's_sign": {"agree": 0, "disagree": 0, "too_close_to_tell": 3}, "on_each_pair's_order": {"agree": 0, "disagree": 0, "too_close_to_tell": 3}}, "all methods": {"on_each_member's_sign": {"agree": 0, "disagree": 0, "too_close_to_tell": 3}, "on_each_pair's_order": {"agree": 0, "disagree": 0, "too_close_to_tell": 3}}, "r²SCAN+rVV10 against rev-vdW-DF2": {"on_each_member's_sign": {"agree": 0, "disagree": 0, "too_close_to_tell": 3}, "on_each_pair's_order": {"agree": 0, "disagree": 0, "too_close_to_tell": 3}, "mean_difference": 0.0, "mean_absolute_difference_as_percent_of_the_mean_size": null, "mean_absolute_difference_in_changes_between_members_as_percent_of_their_mean_size": null}, "optB88-vdW against rev-vdW-DF2": {"on_each_member's_sign": {"agree": 0, "disagree": 0, "too_close_to_tell": 3}, "on_each_pair's_order": {"agree": 0, "disagree": 0, "too_close_to_tell": 3}, "mean_difference": 0.0, "mean_absolute_difference_as_percent_of_the_mean_size": null, "mean_absolute_difference_in_changes_between_members_as_percent_of_their_mean_size": null}, "RPBE against rev-vdW-DF2": {"on_each_member's_sign": {"agree": 0, "disagree": 0, "too_close_to_tell": 3}, "on_each_pair's_order": {"agree": 0, "disagree": 0, "too_close_to_tell": 3}, "mean_difference": 16.7, "mean_absolute_difference_as_percent_of_the_mean_size": null, "mean_absolute_difference_in_changes_between_members_as_percent_of_their_mean_size": null}}}]}